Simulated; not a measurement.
{"material": "Fm-3m RaF₂(110) on I-42d AgAlTe₂(101)", "family": "junctions of semiconductors and insulators", "design": {"substrate": "AgAlTe2", "film": "RaF2", "fit": 1}, "method": "One abrupt interface between two stoichiometric slabs in vacuum, at 0 K, with the film strained to the substrate. Indices are on the axes of each space group's standard setting. Each crystal was relaxed beforehand in r²SCAN+rVV10 in VASP. The learned potential PET-MAD ranked its faces and endings, and with D3 chose the arrangement, and but for magnetic metals and some other magnets set the film's thinning and inner displacements and each slab's far face, which DFT holds as they are. r²SCAN+rVV10 in our DFT code (PAW, 480 eV, dipole correction) relaxed up to 6 Å on each side of the interface, and the same atoms of each slab alone, for up to three pairs of endings. The values are those of the pair with the highest work of separation less the cost of its two cuts, which is the potential's less what the bare slabs gain in DFT. Band edges are those of the unstrained bulk crystals in HSE06, plus any spin–orbit shift from r²SCAN in VASP, lined up by the atoms' potentials in each slab's middle, and followed to the interface along any field there.", "check_against_measurements": {"summary": "The valence offsets were compared with published measurements on 103 pairs, whatever face was measured, and the conduction offsets on 40, many of them derived from measured gaps. They were 0.91 and 0.93 eV off (root mean square). Half of the valence offsets were within 0.38 eV, but 19 missed by over 1 eV, and the worst by 3.9 eV. Sorted afterwards, those with a face that is said to be made neutral by a partly filled plane, or with a warning of a field, did no better than predicting no change, and those with a gap of over 6 eV were about 1.2 eV off. The work and the dipole are unchecked. About a fifth of the library was added after this comparison: most of its magnets, ordered alloys and semimetals, every crystal of over 24 atoms, and those with Pr, Nd or a noble gas.", "properties": {"valence offset": {"bar": "missed, with a mean error in a change of 0.92 eV, against a bar of 0.35 and 1.76 for predicting no change", "least_change_taken_as_resolved": "0.95 eV"}, "conduction offset": {"bar": "missed, with a mean error in a change of 0.70 eV, against a bar of 0.35 and 1.42 for predicting no change", "least_change_taken_as_resolved": "0.95 eV"}}}, "known_limit": "Our DFT code often warns that a k-mesh, which is shifted off Γ, lacks the crystal's symmetry. For 107 bulk crystals with that warning, the HSE06 gaps were within 0.1 eV of VASP's. Its effect on the slabs is untested.", "warnings": ["Nothing tests how far the two crystals would react in time, or whether this interface could be grown. Other faces, endings or oxygen contents can give very different values."], "caution": "Some of these results are doubtful; see the notes after them.", "substrate": {"formula": "AgAlTe2", "space_group": "I-42d", "lattice_lengths_A": [6.338, 6.338, 12.03], "face": "(101)", "cells_in_the_ending": 1, "outer_planes_before_relaxing": "Te, Al at 0.6 Å, Te at 1.3 Å, Al at 2.0 Å", "on_the_relaxed_bare_face": "each element's outermost atom lies at a depth of 0.0 Å for Te, 1.3 Å for Al and 3.2 Å for Ag", "hse06_gap_eV": 1.96, "r2scan_rvv10_gap_without_spin_orbit_coupling_eV": 1.71, "spin_orbit_coupling_included": true, "bare_ionisation_energy_eV": 5.55, "bare_electron_affinity_eV": 3.58}, "film": {"formula": "RaF2", "space_group": "Fm-3m", "lattice_lengths_A": [6.355, 6.355, 6.355], "face": "(110)", "cells_in_the_ending": 1, "outer_planes_before_relaxing": "RaF₂, RaF₂ at 2.2 Å", "on_the_relaxed_bare_face": "each element's outermost atom lies at a depth of 0.0 Å for F and 0.0 Å for Ra", "note": "The lattice lengths are the unstrained crystal's, and the bare levels the strained film's.", "hse06_gap_eV": 7.8, "r2scan_rvv10_gap_without_spin_orbit_coupling_eV": 6.5, "spin_orbit_coupling_included": true, "bare_ionisation_energy_eV": 7.75, "bare_electron_affinity_eV": -0.06}, "fit": "3 cells of RaF₂(110) on 2 of AgAlTe₂(101), with [001] along [010], in 86.2 Å² and 145 atoms; the film is strained by +0.9% and −0.3% in the plane and −0.1% along its normal", "values": {"valence_offset_eV": -3.81, "conduction_offset_eV": 2.03, "work_of_separation_J_per_m2": 0.54, "shortest_distance_across_A": 1.72, "interface_dipole_eV": -1.6, "alignment": "straddling (type I), with the lower conduction edge in AgAlTe₂ and the higher valence edge in AgAlTe₂"}, "standard_errors": {}, "definitions": {"valence_offset_eV": "The film's valence edge less the substrate's.", "conduction_offset_eV": "The film's conduction edge less the substrate's.", "work_of_separation_J_per_m2": "The energy to part the interface into two relaxed slabs, with the film still strained.", "shortest_distance_across_A": "The shortest distance between an atom of the substrate and one of the film.", "interface_dipole_eV": "How far joining raises the film's levels against the substrate's, from where a common vacuum level puts them."}, "search": ["the learned potential PET-MAD, with D3's dispersion, relaxed 32 placings of 2 pairs of endings, and has a work of separation of 0.62 J/m² for this one", "AgAlTe₂ ends, before relaxing and in one cell of its face, in Te, Al at 0.6 Å, Te at 1.3 Å, Al at 2.0 Å", "RaF₂ ends, before relaxing and in one cell of its face, in RaF₂, RaF₂ at 2.2 Å"], "other_endings": ["in the same DFT with AgAlTe₂ ending in Ag, Te at 0.7 Å, Ag at 1.4 Å, Te at 2.2 Å, which ranks 0.36 J/m² behind: valence offset −2.74 eV, conduction offset +3.10 eV, dipole −0.43 eV and work of separation 0.18 J/m², with a bare ionisation energy of 5.44 eV for AgAlTe₂ and F–Ag nearest across (its joined cell's furthest atom, of Ag, moved 1.33 Å; less sure, for a rearranged joined cell and a rearranged bare slab)"], "bonding": "shortest distance across 1.72 Å (F–Al, the film's atom first); contacts within 1.17 times their covalent radii and 0.7 Å of both atoms' shortest: F–Al 1.2 per nm² at 1.72 Å, Ra–Te 3.5 per nm² at 3.71–3.90 Å", "structure": {"cell_A": [[6.338, 0.0, 0.0], [0.0, 13.597, 0.0], [0.0, 0.0, 56.0]], "symbols": "Ag Te Ag Te Al Te Al Te Ag Te Ag Te Al Te Al Te Ag Te Ag Te Al Te Al Te Ag Te Ag Te Al Te Al Te Ag Te Ag Te Al Te Al Te Ag Te Ag Te Al Te Al Te Ag Te Ag Te Al Te Al Te Ag Te Ag Te Al Te Al Te Ra F F Ra F F Ra F F Ra F F Ra F F Ra F F Ra F F Ra F F Ra F F Ra F F Ra F F Ra F F Ra F F Ra F F Ra F F Ra F F Ra F F Ra F F Ra F F Ra F F Ra F F Ra F F Ra F F Ra F F Ra F F Ra F F Ra F F", "substrate_atoms": 64, "positions_from_the_learned_potential_A": [[6.1, 2.42, 7.95], [4.12, 3.92, 7.13], [5.96, 5.28, 8.6], [1.75, 1.1, 9.06], [3.26, 3.26, 9.48], [1.76, 5.29, 10.3], [0.02, 0.61, 10.98], [4.76, 2.61, 11.55], [6.34, 4.73, 12.38], [1.46, 0.01, 13.08], [3.17, 2.07, 13.78], [1.58, 4.2, 14.6], [3.17, 6.21, 15.19], [4.88, 1.48, 15.89], [6.34, 3.55, 16.59], [4.75, 5.56, 17.18], [3.17, 0.89, 17.99], [1.46, 2.96, 18.69], [3.17, 5.03, 19.39], [4.75, 0.36, 20.21], [6.34, 2.37, 20.79], [4.88, 4.44, 21.49], [6.34, 6.51, 22.2], [1.58, 1.72, 22.78], [3.29, 3.67, 23.89], [1.47, 5.83, 24.24], [0.41, 1.4, 25.26], [4.93, 3.29, 26.14], [0.0, 5.52, 26.36], [1.82, 0.51, 27.58], [2.35, 2.87, 26.51], [1.65, 4.72, 28.2], [2.93, 9.22, 7.95], [0.95, 10.72, 7.13], [2.79, 12.08, 8.6], [4.92, 7.9, 9.06], [0.09, 10.06, 9.48], [4.93, 12.09, 10.3], [3.18, 7.41, 10.98], [1.59, 9.4, 11.55], [3.17, 11.53, 12.38], [4.62, 6.8, 13.08], [6.34, 8.87, 13.78], [4.75, 11.0, 14.6], [6.34, 13.01, 15.19], [1.71, 8.28, 15.89], [3.17, 10.35, 16.59], [1.58, 12.36, 17.18], [6.34, 7.69, 17.99], [4.62, 9.76, 18.69], [6.34, 11.83, 19.39], [1.58, 7.16, 20.21], [3.17, 9.17, 20.79], [1.71, 11.24, 21.49], [3.17, 13.3, 22.2], [4.75, 8.51, 22.78], [6.28, 10.65, 23.76], [4.78, 13.02, 24.26], [3.29, 7.68, 24.98], [2.04, 10.12, 25.54], [3.24, 12.35, 26.27], [4.95, 7.54, 27.2], [5.97, 9.77, 26.29], [5.1, 11.55, 27.89], [4.82, 0.23, 48.87], [6.27, 2.49, 48.74], [3.35, 2.49, 48.76], [1.66, 2.5, 46.7], [3.28, 0.23, 46.63], [0.05, 0.23, 46.62], [4.83, 0.24, 44.32], [0.07, 2.5, 44.32], [3.25, 2.51, 44.32], [1.66, 2.5, 42.08], [3.24, 0.24, 42.08], [0.08, 0.24, 42.08], [4.83, 0.24, 39.84], [0.07, 2.5, 39.83], [3.25, 2.51, 39.83], [1.66, 2.5, 37.59], [3.24, 0.24, 37.59], [0.08, 0.24, 37.59], [4.83, 0.25, 35.25], [0.07, 2.5, 35.38], [3.24, 2.5, 35.35], [1.66, 2.52, 32.87], [3.29, 0.25, 33.05], [0.06, 0.27, 33.08], [4.77, 0.25, 30.67], [6.19, 2.48, 31.01], [3.33, 2.49, 30.9], [4.82, 4.76, 48.87], [6.27, 7.02, 48.74], [3.35, 7.02, 48.76], [1.66, 7.04, 46.7], [3.28, 4.77, 46.63], [0.05, 4.77, 46.62], [4.83, 4.77, 44.32], [0.07, 7.04, 44.32], [3.25, 7.04, 44.32], [1.66, 7.04, 42.08], [3.24, 4.77, 42.08], [0.08, 4.77, 42.08], [4.83, 4.77, 39.84], [0.07, 7.04, 39.83], [3.25, 7.04, 39.83], [1.66, 7.04, 37.59], [3.24, 4.77, 37.59], [0.08, 4.77, 37.59], [4.82, 4.77, 35.21], [0.06, 7.02, 35.39], [3.24, 7.02, 35.36], [1.64, 7.0, 32.91], [3.29, 4.76, 33.01], [0.07, 4.75, 33.06], [4.8, 4.76, 30.46], [6.16, 7.04, 31.06], [3.28, 7.02, 30.92], [4.82, 9.3, 48.87], [6.27, 11.56, 48.74], [3.35, 11.55, 48.76], [1.66, 11.57, 46.7], [3.28, 9.3, 46.63], [0.05, 9.3, 46.62], [4.83, 9.3, 44.32], [0.07, 11.57, 44.32], [3.25, 11.57, 44.32], [1.66, 11.57, 42.08], [3.24, 9.3, 42.08], [0.08, 9.31, 42.08], [4.83, 9.3, 39.84], [0.07, 11.57, 39.83], [3.25, 11.57, 39.83], [1.66, 11.57, 37.59], [3.24, 9.3, 37.59], [0.08, 9.31, 37.59], [4.83, 9.29, 35.27], [0.05, 11.57, 35.4], [3.26, 11.57, 35.38], [1.64, 11.57, 32.98], [3.25, 9.28, 33.09], [0.07, 9.27, 33.11], [4.71, 9.29, 30.72], [6.06, 11.55, 31.27], [3.24, 11.58, 30.98]], "relaxed_positions_A": [[6.1, 2.42, 7.95], [4.12, 3.92, 7.13], [5.96, 5.28, 8.6], [1.75, 1.1, 9.06], [3.26, 3.26, 9.48], [1.76, 5.29, 10.3], [0.02, 0.61, 10.98], [4.76, 2.61, 11.55], [6.34, 4.73, 12.38], [1.46, 0.01, 13.08], [3.17, 2.07, 13.78], [1.58, 4.2, 14.6], [3.17, 6.21, 15.19], [4.88, 1.48, 15.89], [6.34, 3.55, 16.59], [4.75, 5.56, 17.18], [3.17, 0.89, 17.99], [1.46, 2.96, 18.69], [3.17, 5.03, 19.39], [4.75, 0.36, 20.21], [6.34, 2.37, 20.79], [4.88, 4.44, 21.49], [6.34, 6.51, 22.2], [1.58, 1.72, 22.78], [3.23, 3.81, 23.64], [1.43, 5.85, 24.3], [0.17, 1.17, 25.13], [4.78, 3.25, 25.86], [0.06, 5.25, 26.46], [1.64, 0.51, 27.4], [3.08, 2.68, 27.79], [1.66, 4.75, 28.44], [2.93, 9.22, 7.95], [0.95, 10.72, 7.13], [2.79, 12.08, 8.6], [4.92, 7.9, 9.06], [0.09, 10.06, 9.48], [4.93, 12.09, 10.3], [3.18, 7.41, 10.98], [1.59, 9.4, 11.55], [3.17, 11.53, 12.38], [4.62, 6.8, 13.08], [6.34, 8.87, 13.78], [4.75, 11.0, 14.6], [6.34, 13.01, 15.19], [1.71, 8.28, 15.89], [3.17, 10.35, 16.59], [1.58, 12.36, 17.18], [6.34, 7.69, 17.99], [4.62, 9.76, 18.69], [6.34, 11.83, 19.39], [1.58, 7.16, 20.21], [3.17, 9.17, 20.79], [1.71, 11.24, 21.49], [3.17, 13.3, 22.2], [4.75, 8.51, 22.78], [6.32, 10.64, 23.69], [4.65, 12.8, 24.27], [3.36, 7.68, 25.04], [1.86, 10.01, 25.61], [3.11, 12.25, 26.33], [4.91, 7.29, 27.3], [5.97, 9.56, 26.71], [4.89, 11.44, 28.01], [4.81, 0.24, 48.91], [6.25, 2.5, 48.78], [3.34, 2.5, 48.81], [1.64, 2.51, 46.75], [3.26, 0.24, 46.67], [0.03, 0.24, 46.67], [4.81, 0.25, 44.37], [0.05, 2.51, 44.36], [3.23, 2.52, 44.36], [1.64, 2.51, 42.12], [3.22, 0.25, 42.12], [0.06, 0.25, 42.12], [4.81, 0.25, 39.88], [0.05, 2.51, 39.88], [3.23, 2.52, 39.88], [1.64, 2.51, 37.63], [3.22, 0.25, 37.63], [0.06, 0.25, 37.63], [4.81, 0.25, 35.39], [0.06, 2.52, 35.38], [3.21, 2.52, 35.39], [1.56, 2.54, 33.19], [3.28, 0.42, 33.01], [0.09, 0.23, 33.18], [4.95, 0.12, 30.93], [6.05, 2.52, 31.31], [3.95, 2.41, 29.24], [4.81, 4.77, 48.91], [6.25, 7.03, 48.78], [3.34, 7.03, 48.81], [1.64, 7.05, 46.75], [3.26, 4.78, 46.67], [0.03, 4.78, 46.67], [4.81, 4.78, 44.37], [0.05, 7.05, 44.36], [3.23, 7.05, 44.36], [1.64, 7.05, 42.12], [3.22, 4.78, 42.12], [0.06, 4.78, 42.12], [4.81, 4.78, 39.88], [0.05, 7.05, 39.88], [3.23, 7.05, 39.88], [1.64, 7.05, 37.63], [3.22, 4.78, 37.63], [0.06, 4.78, 37.63], [4.8, 4.79, 35.37], [0.06, 7.03, 35.4], [3.25, 7.02, 35.4], [1.69, 7.04, 33.11], [3.29, 4.64, 32.99], [0.07, 4.82, 33.14], [4.94, 4.92, 30.86], [6.36, 7.08, 31.04], [3.44, 7.06, 31.13], [4.81, 9.31, 48.91], [6.25, 11.57, 48.78], [3.34, 11.56, 48.81], [1.64, 11.58, 46.75], [3.26, 9.31, 46.67], [0.03, 9.31, 46.67], [4.81, 9.31, 44.37], [0.05, 11.58, 44.36], [3.23, 11.58, 44.36], [1.64, 11.58, 42.12], [3.22, 9.31, 42.12], [0.06, 9.32, 42.12], [4.81, 9.31, 39.88], [0.05, 11.58, 39.88], [3.23, 11.58, 39.88], [1.64, 11.58, 37.63], [3.22, 9.31, 37.63], [0.06, 9.32, 37.63], [4.84, 9.31, 35.41], [0.05, 11.6, 35.42], [3.26, 11.61, 35.42], [1.69, 11.58, 33.16], [3.26, 9.3, 33.2], [0.11, 9.31, 33.2], [4.85, 9.31, 31.04], [6.37, 11.56, 31.11], [3.45, 11.6, 31.21]], "largest_force_eV_per_A": 0.034}, "notes_on_the_results": {"warnings": ["The joined cell has rearranged, moving an atom of F in RaF₂ by 1.8 Å, and another search could end elsewhere."]}, "run_times": ["structure search with the learned potential PET-MAD and D3 (145 atoms): 307 s on 16 vCPUs (AMD EPYC).", "r²SCAN+rVV10 potentials and edges of a bulk crystal in our DFT code (8 atoms): 5 s on 16 vCPUs (AMD EPYC).", "HSE06 band edges of a bulk crystal in our DFT code (8 atoms): 17 s on 16 vCPUs (AMD EPYC).", "r²SCAN+rVV10 potentials and edges of a bulk crystal in our DFT code (3 atoms): 5 s on 16 vCPUs (AMD EPYC).", "HSE06 band edges of a bulk crystal in our DFT code (3 atoms): 33 s on 16 vCPUs (AMD EPYC).", "r²SCAN+rVV10 relaxation of a slab in our DFT code, 4 runs (145 atoms): 2,430 to 5,103 s each on 60 vCPUs (AMD EPYC, Intel Xeon).", "r²SCAN+rVV10 single point of a slab in our DFT code, 2 runs (145 atoms): 432 to 591 s each on 60 vCPUs (Intel Xeon).", "r²SCAN+rVV10 relaxation of a slab in our DFT code, 2 runs (64 atoms): 61 to 133 s each on 16 vCPUs (Intel Xeon).", "r²SCAN+rVV10 single point of a slab in our DFT code, 2 runs (64 atoms): 61 to 127 s each on 16 vCPUs (Intel Xeon).", "r²SCAN+rVV10 relaxation of a slab in our DFT code (81 atoms): 936 s on 16 vCPUs (Intel Xeon).", "r²SCAN+rVV10 single point of a slab in our DFT code (81 atoms): 309 s on 16 vCPUs (Intel Xeon)."]}